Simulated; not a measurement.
{"formula": "BaAu2F12", "space_group": "P-4m2", "property": "orbital make-up of the electronic states", "method": {"name": "r²SCAN+rVV10, with Löwdin's projections of the states", "program": "our DFT code", "known_error": "In our tests on 61 crystals, our DFT code and VASP agreed within 0.05 eV on a centre and 1 point on a share nine times in ten, but another choice of orbitals often changes a share by 10 to 60% of itself, and typically moves a centre by 0.1 eV, or by 0.3 for an early metal's d and 0.7 for a metal's p."}, "notes": ["Our DFT code projects the states on free atoms' orbitals, made orthogonal by Löwdin's method, and our own script averages over energy, so counts and shares are approximate.", "A shell's centre is the mean energy of the middle 80% of its filled states, over all its element's atoms, and its marks are the means around their 10% and 90% points. Its count includes its share of the bonds, so a formally empty shell has one too.", "What a shell has below the lowest energy that is counted, as in the 2s bands of N, O and F, is left out, so its count can be short.", "Energies are from the valence-band top, and states are counted down to −12 eV, or −17 for Ba 5p. A shell may have gaps between its marks, so its centre is a mean and needn't be a level. Weight in a distant band can pull a mark far out, and the centre too.", "The shares of the highest filled and the lowest empty state are means over any states that are degenerate with them. Those within 0.3 eV can differ, since a flatter band nearby can outweigh that state.", "The rest of the states lies in shells that aren't named, such as most elements' outer s, or in no orbital, as between the atoms. Most metals' empty p shells aren't projected on, so their neighbours' counts and shares take in part of that weight.", "The empty d shell of Ba is projected on for the shares, and not for the counts.", "The d shell of Ba is wide enough to take in part of the neighbours' states, so its weight in the filled states can be too high.", "These states are calculated without spin–orbit coupling, which would split Au 5d and Ba 5p.", "The remaining notes are on the crystal's structure and ground state.", "In our tests on compounds of Rh, Ir, Pd, Pt or Au with oxygen or a halogen, the gap in r²SCAN+rVV10 was typically 30 to 50% narrower than HSE06's, which may itself be too wide."], "values": {"filled_shells": {"Ba 5p": {"electrons_per_atom": 6.0, "centre_eV": -9.42, "lower_mark_eV": -9.5, "upper_mark_eV": -8.5}, "Au 5d": {"electrons_per_atom": 7.9, "centre_eV": -5.17, "lower_mark_eV": -6.7, "upper_mark_eV": -0.5}, "F 2p": {"electrons_per_atom": 5.5, "centre_eV": -2.23, "lower_mark_eV": -5.5, "upper_mark_eV": -0.7}}, "shares_within_0.3_eV_of_the_valence_band_top_percent": {"F 2p": 77, "Au 5d": 22, "the rest": 1}, "shares_within_0.3_eV_of_the_conduction_band_bottom_percent": {"F 2p": 54, "Au 5d": 42, "Ba 5d": 1, "the rest": 4}, "shares_of_the_highest_filled_state_percent": {"F 2p": 77, "Au 5d": 22, "the rest": 1}, "shares_of_the_lowest_empty_state_percent": {"F 2p": 50, "Au 5d": 44, "Ba 5d": 1, "the rest": 5}}, "structure": {"cell": {"a": 6.223, "c": 6.505}, "sites": [["Ba", "1a", 0, 0, 0], ["Au", "2g", 0, 0.5, 0.2818], ["F", "2g", 0, 0.5, 0.5722], ["F", "2g", 0, 0.5, 0.9858], ["F", "8l", 0.2075, 0.2735, 0.2735]], "relaxed_in": "r²SCAN+rVV10", "starting_structure": "a guess, made by putting other elements into another crystal's structure, and relaxing or resizing it with learned potentials"}, "ground_state": {"method": "r²SCAN+rVV10", "program": "our DFT code", "energy_above_hull_meV_per_atom": 20, "magnetic_order": "none"}, "notes_on_the_results": {"notes": ["The highest energy at which Ba 5p holds most of the states is −9.33 eV, and the next band begins 2.40 eV above that.", "The remaining notes are on the crystal's structure and ground state.", "The crystal lies 20 meV per atom above another structure of this formula, one built by analogy with a form of BaSb₂F₁₂, in space group P1."]}, "run_times": {"this_property": ["Our DFT code, r²SCAN+rVV10 single point with density of states, 2 runs (15 atoms, 4×4×4 k-mesh, 9×9×9 k-mesh for the density of states): 20 to 34 s each on 16 vCPUs (AMD EPYC).", "Of these, the runs added for the analysis of the shells (methods run: r²SCAN+rVV10) used 9.1 vCPU-minutes.", "Of these, the runs added for the analysis of the band edges (methods run: r²SCAN+rVV10) used 5.3 vCPU-minutes.", "A calculation may also rest on runs that weren't added for it."]}}